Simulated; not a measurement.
{"reaction": "Cu(iPr-amd) + Al(CH3)2Cl → CuCl + Al(iPr-amd)(CH3)2", "what": "Exchange of ligands in the gas: iPr-amd on Cu changes places with Cl on the Al of Al(CH3)2Cl.", "abbreviations": {"iPr-amd": "N,N'-diisopropylacetamidinate, C8H17N2"}, "about": "One reaction of two uncharged molecules in the gas. The first is a precursor for atomic layer or chemical vapour deposition, a fragment of one or the product of its earlier exchanges, and the other a co-reactant, etchant, by-product or radical that it may meet. Such reactions run where doses overlap, and are only analogues of those on a surface. The reaction was listed by rule, so the same pair may react faster in another way, and its molecules may never have been made. Each is taken as a monomer, though some, such as BH3 and many of Al's, dimerise. Formulas show which atoms are joined, and no multiple bonds.", "method": {"program": "PySCF 2.15.1, in Gaussian basis sets with density fitting. Elements beyond Kr have scalar-relativistic core potentials, and lighter ones no relativity.", "search": "The learned potential OrbMol-v2 searched each molecule's shapes, conformers and spins. It sought the path from random guesses with the bonds half made, and by drawing the free molecules together, and followed each saddle down on both sides. Isomers of one complex are taken to interconvert freely.", "structures": "The lowest few forms of each molecule and the lowest path's saddles were relaxed in ωB97X-D3(BJ), in def2-TZVP with def2-SVP on C and H. So were that path's intermediates, and the reactants' complex and the deepest one where the potential binds them by over 34 kJ/mol, in one whole spin. That functional also gave the harmonic vibrations (by finite differences), the dipoles, the Mayer bond orders and the Hirshfeld charges, whose free atoms are spherical, spin-restricted Hartree–Fock ones.", "energies": "Single points on those structures in def2-TZVPD, with no counterpoise correction. ωB97M-V is the main method, and each molecule has the spin that is lowest in it. Open shells are unrestricted, and so is a singlet saddle, pair's complex or molecule with a partly filled d shell, where ωB97X-D3(BJ) finds that lower. Those states were tested for stability only in that functional, from which the others start. The d⁰ molecules of Cr, Ru and Os were tested too, unless a doubt says otherwise, but are taken as open shells only where all four functionals prefer that by 8 kJ/mol or more, since exact exchange favours it. Other singlet molecules are restricted and untested. r²SCAN has no exact exchange, and usually puts barriers too low. Spin–orbit coupling is left out, but for the levels of free O, OH and halogen atoms, which are from separate first-order PBE0 runs in our DFT code.", "thermal_terms": "Ideal gases at 1 bar, of rigid rotors with unscaled harmonic vibrations, each in one conformer. The entropy of modes under about 100 cm⁻¹ is damped by Grimme's formula. All the methods share these terms.", "rates": "Transition-state theory from the free reactants over each saddle, with Eckart's tunnelling. That is in series with their meeting, as hard spheres 5 Å across, and with the products' parting, by detailed balance with such a meeting (or for a single product, with its falling apart at kT/h). They're forward rates, in the limit of high pressure, with any complex in a steady state. An error of 10 kJ/mol changes one eightfold at 300 °C. The shared entropies' error can be tenfold too, and isn't in the spread."}, "known_errors": ["Against measurements on small molecules, ωB97M-V missed three of our five marks. Its reaction enthalpies are off by 7 kJ/mol on average (8%) in 27 cases with no transition metal, which passed, and by 20 (24%) in 14 with one, which missed. Its 16 rates of abstraction are off threefold on average, which passed. Its 12 other rates are off twentyfold, and their changes between like cases by 106%, which missed. The worst are its only two of transition metals: Ti(NMe2)4 with NH3 is ten million times too slow, for no known reason, and Fe(CO)4 with H2, which changes spin, 20,000 times too fast. Its 20 activation energies are off by 7 kJ/mol (42%), which missed. In that order CCSD(T), which lacks that Ti case, is off by 6%, 16%, elevenfold, eightfold and 21%. Four more cases have no calculated rate. Nearly all the rates are of silanes and germanes, and none is of Mo, W, Ru, Rh or Ir, nor of an exchange between centres, a silylation, an addition to an oxo or a transfer of O.", "In 47 random cases with a rate, most of them small, a separate search from other random starts gave one over ten times higher in 1 (2%), by 300,000 times, and over ten times lower in 2.", "DFT refines only the potential's lowest saddle for a stage, unless that fails. "], "molecules": {"Cu(iPr-amd)": {"spin": "singlet", "reacting_bonds": ["Cu–N 2.02 Å, order 0.49; summed over that group's 2 donor atoms, 0.97"], "charges_e": ["Cu +0.36"], "dipole_D": 0.46, "symmetry_number": 2}, "Al(CH3)2Cl": {"spin": "singlet", "reacting_bonds": ["Al–Cl 2.11 Å, order 1.14"], "charges_e": ["Al +0.58"], "dipole_D": 2.18, "symmetry_number": 2}, "CuCl": {"spin": "singlet", "reacting_bonds": ["Cu–Cl 2.08 Å, order 0.94"], "charges_e": ["Cu +0.42"], "dipole_D": 5.57, "symmetry_number": 1}, "Al(iPr-amd)(CH3)2": {"spin": "singlet", "reacting_bonds": ["Al–N 1.94 Å, order 0.65; summed over that group's 2 donor atoms, 1.30"], "charges_e": ["Al +0.47"], "dipole_D": 3.86, "symmetry_number": 2}}, "reaction_enthalpy_at_298_K_kJ_mol": {"ωB97M-V": -97.4, "PW6B95-D3(BJ)": -95.8, "PBE0-D3(BJ)": -96.7, "r²SCAN-D4": -86.8, "range": "10.6 kJ/mol, 11% of their mean size", "signs": "agree"}, "of_which_zero_point_kJ_mol": 3.3, "reaction_entropy_at_298_K_J_mol_K": -32.2, "ωB97M-V_reaction_free_energy_at_1_bar_kJ_mol": {"100 °C": -85.4, "200 °C": -82.3, "300 °C": -79.2, "400 °C": -76.1}, "paths": [{"whole_spin": "singlet", "tries": 116, "path": "The lowest found. A lower one may exist.", "stages": [{"no_barrier": "On the potential the free reactants can fall together into an intermediate with both the old and the new bonds with no barrier. ωB97X-D3(BJ) single points at 24 places on that approach, from +5 to -273 kJ/mol over those molecules in their lowest spins, show none over 4 kJ/mol, though one between two of them wouldn't show, and that functional and basis tend to bind more than ωB97M-V does."}, {"saddle_between": "an intermediate with both the old and the new bonds and the products' complex, by descents on the potential, whose saddle is like this one", "imaginary_mode_cm-1": "57i", "enthalpy_over_the_free_reactants_at_298_K_kJ_mol": {"ωB97M-V": -207.9, "PW6B95-D3(BJ)": -211.9, "PBE0-D3(BJ)": -215.5, "r²SCAN-D4": -236.0, "range": "28.1 kJ/mol, 13% of their mean size", "signs": "agree"}, "of_which_zero_point_kJ_mol": 10.6, "entropy_at_298_K_J_mol_K": -214.3, "parting": ["Cu–N 1.91 Å, order 0.56", "Al–Cl 4.01 Å, order 0.00"], "forming": ["Cu–Cl 2.10 Å, order 0.98", "Al–N 1.91 Å, order 0.71; summed over that group's 2 donor atoms, 0.88"], "other_bonds_between_the_two": ["Cu–Al 2.57 Å, order 0.19"], "charge_on_the_first_reactants_atoms_e": 0.4, "structure_Å": "Cu 0.00 0.00 0.00; C 1.21 -3.63 1.70; H 1.73 -3.02 2.45; H 0.40 -4.17 2.21; H 1.91 -4.36 1.29; C 0.63 -2.74 0.63; N 0.77 -2.99 -0.66; C 1.72 -3.93 -1.25; H 1.75 -4.85 -0.64; C 3.12 -3.32 -1.29; H 3.85 -4.01 -1.74; H 3.48 -3.06 -0.28; H 3.11 -2.39 -1.89; C 1.23 -4.32 -2.64; H 1.23 -3.44 -3.31; H 0.21 -4.73 -2.59; H 1.88 -5.08 -3.09; N -0.11 -1.67 0.92; C -0.76 -1.57 2.25; H -0.07 -1.95 3.01; C -2.04 -2.40 2.28; H -1.85 -3.46 2.04; H -2.77 -2.02 1.55; H -2.50 -2.37 3.28; C -1.05 -0.11 2.58; H -1.51 -0.03 3.58; H -0.13 0.50 2.59; H -1.75 0.34 1.86; Al -0.62 -1.98 -1.51; C -2.39 -2.78 -1.32; H -3.15 -2.01 -1.10; H -2.44 -3.55 -0.54; H -2.69 -3.25 -2.28; C -0.10 -0.95 -3.08; H -0.73 -0.05 -3.18; H -0.24 -1.56 -4.00; H 0.94 -0.61 -3.05; Cl 0.11 1.91 -0.87"}], "lowest_complexes_found": [{"what": "the products' complex", "enthalpy_over_the_free_reactants_at_298_K_kJ_mol": {"ωB97M-V": -251.8, "PW6B95-D3(BJ)": -258.4, "PBE0-D3(BJ)": -257.4, "r²SCAN-D4": -268.7, "range": "16.9 kJ/mol, 7% of their mean size", "signs": "agree"}, "entropy_at_298_K_J_mol_K": -201.1, "parting": ["Cu–N 2.73 Å, order 0.00", "Al–Cl 4.36 Å, order 0.00"], "forming": ["Cu–Cl 2.13 Å, order 0.84", "Al–N 1.91 Å, order 0.72; summed over that group's 2 donor atoms, 1.44"], "other_bonds_between_the_two": ["Cu–Al 2.58 Å, order 0.20", "Cu–C 2.06 Å, order 0.54", "Cu–H 1.93 Å, order 0.15", "C–Al 2.33 Å, order 0.13"], "charge_on_the_first_reactants_atoms_e": 0.34}, {"what": "an intermediate with both the old and the new bonds", "enthalpy_over_the_free_reactants_at_298_K_kJ_mol": {"ωB97M-V": -243.4, "PW6B95-D3(BJ)": -247.5, "PBE0-D3(BJ)": -245.8, "r²SCAN-D4": -255.5, "range": "12.1 kJ/mol, 5% of their mean size", "signs": "agree"}, "entropy_at_298_K_J_mol_K": -212.5, "parting": ["Cu–N 1.91 Å, order 0.61", "Al–Cl 2.38 Å, order 0.51"], "forming": ["Cu–Cl 2.18 Å, order 0.71", "Al–N 1.93 Å, order 0.71"], "charge_on_the_first_reactants_atoms_e": 0.29}, {"what": "the reactants' complex", "enthalpy_over_the_free_reactants_at_298_K_kJ_mol": {"ωB97M-V": -236.2, "PW6B95-D3(BJ)": -237.8, "PBE0-D3(BJ)": -240.6, "r²SCAN-D4": -255.5, "range": "19.3 kJ/mol, 8% of their mean size", "signs": "agree"}, "entropy_at_298_K_J_mol_K": -206.4, "parting": ["Cu–N 1.90 Å, order 0.64", "Al–Cl 2.17 Å, order 1.05"], "forming": ["Cu–Cl 3.17 Å, order 0.03", "Al–N 1.94 Å, order 0.71"], "other_bonds_between_the_two": ["Cu–Al 2.40 Å, order 0.24", "Cu–C 1.99 Å, order 0.67", "Cu–H 2.05 Å, order 0.15"], "charge_on_the_first_reactants_atoms_e": 0.3}]}], "rates": {"°C": [100, 200, 300, 400], "log10_rate_constant_cm3_per_molecule_and_s": {"ωB97M-V": [-9.6, -9.5, -9.5, -9.4], "PW6B95-D3(BJ)": [-9.6, -9.5, -9.5, -9.4], "PBE0-D3(BJ)": [-9.6, -9.5, -9.5, -9.4], "r²SCAN-D4": [-9.6, -9.5, -9.5, -9.4], "range": [0.0, 0.0, 0.0, 0.0]}, "ωB97M-V_log10_chance_per_collision": [0.0, 0.0, 0.0, 0.0], "ωB97M-V_limited_at_300_°C_by": "the reactants' meeting, so this is only a ceiling, and the need to line up can make the real rate far lower", "ωB97M-V_tunnelling_factor_at_the_highest_saddle": [1.0, 1.0, 1.0, 1.0]}, "doubts": ["Some of these results are doubtful; see the notes after them."], "notes_on_the_results": {"doubts": ["Its highest saddle lies below the free reactants in electronic energy, where transition-state theory overstates the rate.", "At 100 °C and 1 bar a complex's free energy in ωB97M-V is 91 kJ/mol under both the free reactants' and the products'. So once collisions have cooled it the pair can be held there, and the products may come far more slowly than this rate, which counts only free reactants."]}, "run_times": ["search over shapes, conformers and spins, with the learned potential OrbMol-v2, 2 runs (28 to 36 atoms): 116 to 205 s each on 16 vCPUs (AMD EPYC).", "ωB97X-D3(BJ) relaxations and vibrations, and single points in four functionals, in PySCF, 3 runs (2 to 36 atoms): 22 to 5,118 s each on 16 vCPUs (AMD EPYC).", "search over shapes, conformers and spins, with the learned potential OrbMol-v2, 2 runs (2 to 10 atoms): 8 to 28 s each on 4 vCPUs (AMD EPYC).", "ωB97X-D3(BJ) relaxations and vibrations, and single points in four functionals, in PySCF (10 atoms): 141 s on 4 vCPUs (AMD EPYC).", "search for a reaction's path, with the learned potential OrbMol-v2 (38 atoms): 2,482 s on 16 vCPUs (AMD EPYC).", "ωB97X-D3(BJ) single points along a path, in PySCF (38 atoms): 2,220 s on 32 vCPUs (AMD EPYC).", "ωB97X-D3(BJ) saddle search and vibrations, and single points in four functionals, in PySCF (38 atoms): 3,653 s on 32 vCPUs (AMD EPYC).", "ωB97X-D3(BJ) relaxation of a complex, its vibrations, and single points in four functionals, in PySCF, 3 runs (38 atoms): 4,785 to 5,935 s each on 32 vCPUs (AMD EPYC, Intel Xeon)."]}